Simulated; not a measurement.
{"series": "Interstitial O at the dislocations of W", "what_changes": "the dislocation", "about": "These values are gathered from the members' own records, and the series may have further members that aren't given here. A pair of members is compared in the methods that have both. The methods disagree on it if two put it in opposite orders, each by more than any stated margin, and it's otherwise too close to tell if one is within that margin. Signs are counted likewise. A percentage is null where the mean size is within the margin. Agreement between methods doesn't show that they're right.", "quantities": [{"quantity": "the binding energy at the best place found, in eV (positive for attraction)", "methods_and_checks": ["Plane-wave PAW DFT, on periodic arrays of dislocations 1 to 4 nm apart. PBEsol relaxed the structures, or RPBE those of Fe, Co and Ni, and the other methods are single points. This kind of calculation narrowly missed its check against measurements. r²SCAN gave 9 of 13 bindings within a factor of 1.5 (median error 18%), while H in Al, N in Fe, O in Ta and Ag in Al were 36 to 70% too weak. Differences between like cases had 13 of 16 signs right, but a median error of 53%, where 50% was allowed. That covers only the hosts Al, Fe, Ni, Cu, Ag, Ta and W."], "members": [{"member": "1/2⟨111⟩ 71° mixed dislocation", "PBEsol": 2.78, "r²SCAN": 2.86, "RPBE": 2.67}, {"member": "1/2⟨111⟩ edge dislocation", "PBEsol": 2.8, "r²SCAN": 2.96, "RPBE": 2.74}, {"member": "1/2⟨111⟩ screw dislocation", "PBEsol": 1.84, "r²SCAN": 1.83, "RPBE": 1.64}, {"member": "⟨100⟩ edge dislocation", "PBEsol": 4.07, "r²SCAN": 4.3, "RPBE": 3.96}], "agreement": {"margin": 0.03, "all methods": {"on_each_member's_sign": {"agree": 4, "disagree": 0}, "on_each_pair's_order": {"agree": 5, "disagree": 0, "too_close_to_tell": 1}}, "r²SCAN against PBEsol": {"on_each_member's_sign": {"agree": 4, "disagree": 0}, "on_each_pair's_order": {"agree": 5, "disagree": 0, "too_close_to_tell": 1}, "mean_difference": 0.115, "mean_absolute_difference_as_percent_of_the_mean_size": 4.2, "mean_absolute_difference_in_changes_between_members_as_percent_of_their_mean_size": 11.9}, "RPBE against PBEsol": {"on_each_member's_sign": {"agree": 4, "disagree": 0}, "on_each_pair's_order": {"agree": 5, "disagree": 0, "too_close_to_tell": 1}, "mean_difference": -0.12, "mean_absolute_difference_as_percent_of_the_mean_size": 4.2, "mean_absolute_difference_in_changes_between_members_as_percent_of_their_mean_size": 6.3}}}]}